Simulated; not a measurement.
{"material": "Fm-3m Ar(111) on P-6m2 GaSe(0001)", "family": "junctions of semiconductors and insulators", "design": {"substrate": "GaSe", "film": "Ar", "fit": 1}, "method": "One abrupt interface between two stoichiometric slabs in vacuum, at 0 K, with the film strained to the substrate. Indices are on the axes of each space group's standard setting. Each crystal was relaxed beforehand in r²SCAN+rVV10 in VASP. The learned potential PET-MAD ranked its faces and endings, and with D3 chose the arrangement, and but for magnetic metals and some other magnets set the film's thinning and inner displacements and each slab's far face, which DFT holds as they are. r²SCAN+rVV10 in our DFT code (PAW, 480 eV, dipole correction) relaxed up to 6 Å on each side of the interface, and the same atoms of each slab alone, for up to three pairs of endings. The values are those of the pair with the highest work of separation less the cost of its two cuts, which is the potential's less what the bare slabs gain in DFT. Band edges are those of the unstrained bulk crystals in HSE06, plus any spin–orbit shift from r²SCAN in VASP, lined up by the atoms' potentials in each slab's middle, and followed to the interface along any field there.", "check_against_measurements": {"summary": "The valence offsets were compared with published measurements on 103 pairs, whatever face was measured, and the conduction offsets on 40, many of them derived from measured gaps. They were 0.91 and 0.93 eV off (root mean square). Half of the valence offsets were within 0.38 eV, but 19 missed by over 1 eV, and the worst by 3.9 eV. Sorted afterwards, those with a face that is said to be made neutral by a partly filled plane, or with a warning of a field, did no better than predicting no change, and those with a gap of over 6 eV were about 1.2 eV off. The work and the dipole are unchecked. About a fifth of the library was added after this comparison: most of its magnets, ordered alloys and semimetals, every crystal of over 24 atoms, and those with Pr, Nd or a noble gas.", "properties": {"valence offset": {"bar": "missed, with a mean error in a change of 0.92 eV, against a bar of 0.35 and 1.76 for predicting no change", "least_change_taken_as_resolved": "0.95 eV"}, "conduction offset": {"bar": "missed, with a mean error in a change of 0.70 eV, against a bar of 0.35 and 1.42 for predicting no change", "least_change_taken_as_resolved": "0.95 eV"}}}, "known_limit": "Our DFT code often warns that a k-mesh, which is shifted off Γ, lacks the crystal's symmetry. For 107 bulk crystals with that warning, the HSE06 gaps were within 0.1 eV of VASP's. Its effect on the slabs is untested.", "warnings": ["Nothing tests how far the two crystals would react in time, or whether this interface could be grown. Other faces, endings or oxygen contents can give very different values."], "caution": "Some of these results are doubtful; see the notes after them.", "substrate": {"formula": "GaSe", "space_group": "P-6m2", "lattice_lengths_A": [3.76, 3.76, 16.028], "face": "(0001)", "cells_in_the_ending": 1, "outer_planes_before_relaxing": "Se, Ga at 1.2 Å", "on_the_relaxed_bare_face": "each element's outermost atom lies at a depth of 0.0 Å for Se and 1.2 Å for Ga", "hse06_gap_eV": 1.78, "r2scan_rvv10_gap_without_spin_orbit_coupling_eV": 1.39, "spin_orbit_coupling_included": true, "bare_ionisation_energy_eV": 5.41, "bare_electron_affinity_eV": 3.63}, "film": {"formula": "Ar", "space_group": "Fm-3m", "lattice_lengths_A": [5.176, 5.176, 5.176], "face": "(111)", "cells_in_the_ending": 1, "outer_planes_before_relaxing": "Ar, Ar at 3.0 Å", "note": "The lattice lengths are the unstrained crystal's, and the bare levels the strained film's.", "hse06_gap_eV": 10.41, "r2scan_rvv10_gap_without_spin_orbit_coupling_eV": 9.53, "spin_orbit_coupling_included": false, "bare_ionisation_energy_eV": 10.91, "bare_electron_affinity_eV": 0.5}, "fit": "1 cell of Ar(111) on 1 of GaSe(0001), with [1-10] along [11-20], in 12.2 Å² and 23 atoms; the film is strained by +2.7% and +2.7% in the plane and −2.1% along its normal", "values": {"valence_offset_eV": -5.59, "conduction_offset_eV": 3.04, "work_of_separation_J_per_m2": 0.15, "shortest_distance_across_A": 4.04, "interface_dipole_eV": -0.1, "alignment": "straddling (type I), with the lower conduction edge in GaSe and the higher valence edge in GaSe"}, "standard_errors": {"valence_offset_eV": 0.01, "conduction_offset_eV": 0.01, "interface_dipole_eV": 0.01, "shortest_distance_across_A": 0.02}, "definitions": {"valence_offset_eV": "The film's valence edge less the substrate's.", "conduction_offset_eV": "The film's conduction edge less the substrate's.", "work_of_separation_J_per_m2": "The energy to part the interface into two relaxed slabs, with the film still strained.", "shortest_distance_across_A": "The shortest distance between an atom of the substrate and one of the film.", "interface_dipole_eV": "How far joining raises the film's levels against the substrate's, from where a common vacuum level puts them.", "standard_errors": "Rough allowances for tied endings, a field in a slab, charge in r²SCAN's bands or a semimetal's gap on the k-mesh. They aren't statistical, and leave out the method's own error."}, "search": ["the learned potential PET-MAD, with D3's dispersion, relaxed 32 placings of 2 pairs of endings, and has a work of separation of 0.12 J/m² for this one", "GaSe ends, before relaxing and in one cell of its face, in Se, Ga at 1.2 Å"], "other_endings": ["in the same DFT with GaSe ending in another arrangement of the same planes, which ranks 0.01 J/m² behind: valence offset −5.57 eV, conduction offset +3.06 eV, dipole −0.11 eV and work of separation 0.14 J/m², with a bare ionisation energy of 5.44 eV for GaSe and Ar–Se nearest across (its joined cell's furthest atom, of Ar, moved 1.94 Å; less sure, for a rearranged joined cell and a rearranged bare slab)", "another pair of endings ties with the first, in this ranking or in the potential's alone, so its values could have come first"], "bonding": "shortest distance across 4.04 Å (Ar–Se, the film's atom first); contacts within 1.17 times their covalent radii and 0.7 Å of both atoms' shortest: none", "structure": {"cell_A": [[3.76, 0.0, 0.0], [-1.88, 3.256, 0.0], [0.0, 0.0, 64.0]], "symbols": "Se Ga Ga Se Se Ga Ga Se Se Ga Ga Se Se Ga Ga Se Ar Ar Ar Ar Ar Ar Ar", "substrate_atoms": 16, "positions_from_the_learned_potential_A": [[-0.0, 0.0, 6.91], [-0.0, 2.17, 8.07], [0.0, 2.17, 10.51], [0.0, 0.0, 11.67], [1.88, 1.09, 14.94], [0.0, 0.0, 16.1], [0.0, 0.0, 18.53], [1.88, 1.09, 19.69], [0.0, 0.0, 22.96], [0.0, 2.17, 24.11], [0.0, 2.17, 26.55], [0.0, 0.0, 27.7], [1.88, 1.09, 30.97], [1.88, 3.26, 32.13], [1.87, 3.25, 34.57], [1.87, 1.09, 35.73], [-0.03, 2.15, 57.09], [1.84, 3.23, 54.06], [1.88, 1.08, 50.98], [0.0, 2.17, 48.05], [1.88, 3.25, 45.13], [-0.03, 2.14, 42.13], [3.74, 0.01, 39.15]], "relaxed_positions_A": [[-0.0, 0.0, 6.91], [-0.0, 2.17, 8.07], [0.0, 2.17, 10.51], [0.0, 0.0, 11.67], [1.88, 1.09, 14.94], [0.0, 0.0, 16.1], [0.0, 0.0, 18.53], [1.88, 1.09, 19.69], [0.0, 0.0, 22.96], [0.0, 2.17, 24.11], [0.0, 2.17, 26.55], [0.0, 0.0, 27.7], [1.88, 1.09, 30.97], [1.88, 3.26, 32.13], [1.87, 3.25, 34.57], [1.87, 1.09, 35.73], [-0.03, 2.15, 57.09], [1.84, 3.23, 54.06], [1.88, 1.08, 50.98], [0.0, 2.17, 48.05], [1.88, 3.25, 45.13], [-0.03, 2.14, 42.13], [3.74, 0.01, 39.15]], "largest_force_eV_per_A": 0.028}, "notes_on_the_results": {"warnings": ["The joined cell has rearranged, moving an atom of Ar in Ar by 2.2 Å, and another search could end elsewhere.", "Alone, the slab of Ar has rearranged, moving an atom of Ar by 2.0 Å, much as in the joined cell. Its bare levels are that slab's, and the work is measured against it."]}, "run_times": ["structure search with the learned potential PET-MAD and D3 (23 atoms): 51 s on 16 vCPUs (AMD EPYC).", "r²SCAN+rVV10 potentials and edges of a bulk crystal in our DFT code, 2 runs (1 to 8 atoms): 5 to 9 s each on 16 vCPUs (AMD EPYC, Intel Xeon).", "HSE06 band edges of a bulk crystal in our DFT code, 2 runs (1 to 8 atoms): 5 to 9 s each on 16 vCPUs (AMD EPYC).", "r²SCAN+rVV10 relaxation of a slab in our DFT code, 5 runs (7 to 23 atoms): 17 to 40 s each on 16 vCPUs (AMD EPYC, Intel Xeon).", "r²SCAN+rVV10 single point of a slab in our DFT code, 5 runs (7 to 23 atoms): 15 to 82 s each on 16 vCPUs (AMD EPYC, Intel Xeon)."]}